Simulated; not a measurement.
{"formula": "BaPtIn2Sn", "space_group": "I4mm", "property": "Bader charges", "method": {"name": "r²SCAN, with Bader's analysis of the density", "program": "our DFT code", "known_error": "In our tests on over 100 crystals, our DFT code's and VASP's mean charges of an element differed by 0.01 e in the median, and by about 0.3 e at most, in perchlorates, where our DFT code's match a calculation with all the electrons."}, "notes": ["A Bader charge is not an oxidation state: in a salt it's usually smaller, and in an alloy it also counts how the atoms share the space.", "Our own script averages the atoms' charges, and gives any maximum of the density on a bond between two like atoms of a non-metal or metalloid to those atoms.", "Electrons between the atoms, as in an electride, count as an atom's unless the density has a maximum there.", "The values leave out spin–orbit coupling."], "structure": {"cell": {"a": 4.816, "c": 11.679}, "sites": [["Ba", "2a", 0, 0, 0], ["Pt", "2a", 0, 0, 0.3631], ["In", "4b", 0, 0.5, 0.2563], ["Sn", "2a", 0, 0, 0.5898]], "relaxed_in": "r²SCAN", "starting_structure": "a guess, made by putting other elements into another crystal's structure, and relaxing or resizing it with learned potentials"}, "values": {"mean_charges_e": {"Ba": 1.27, "Pt": -1.34, "In": 0.27, "Sn": -0.46}, "mean_basin_volumes_Å3": {"Ba": 27.5, "Pt": 29.1, "In": 24.0, "Sn": 30.9}}, "ground_state": {"method": "r²SCAN", "program": "our DFT code", "energy_above_hull_meV_per_atom": 0, "magnetic_order": "none"}, "run_times": {"this_property": ["Our DFT code, r²SCAN single point with Bader charges (5 atoms, 600 k-points): 21 s on 4 vCPUs (AMD EPYC)."]}}